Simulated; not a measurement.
{"formula": "La4Pt3Ga16", "space_group": "P4/mmm", "property": "Bader charges", "method": {"name": "r²SCAN, with Bader's analysis of the density", "program": "our DFT code", "known_error": "In our tests on over 100 crystals, our DFT code's and VASP's mean charges of an element differed by 0.01 e in the median, and by about 0.3 e at most, in perchlorates, where our DFT code's match a calculation with all the electrons."}, "notes": ["Sites are numbered by element in the order of the structure's list, and are given only where an element's atoms differ by 0.05 e or more.", "A Bader charge is not an oxidation state: in a salt it's usually smaller, and in an alloy it also counts how the atoms share the space.", "Our own script averages the atoms' charges, and gives any maximum of the density on a bond between two like atoms of a non-metal or metalloid to those atoms.", "Electrons between the atoms, as in an electride, count as an atom's unless the density has a maximum there.", "The values leave out spin–orbit coupling."], "structure": {"cell": {"a": 6.313, "c": 11.357}, "sites": [["La", "4i", 0, 0.5, 0.1935], ["Pt", "1a", 0, 0, 0], ["Pt", "2e", 0, 0.5, 0.5], ["Ga", "2g", 0, 0, 0.2339], ["Ga", "2h", 0.5, 0.5, 0.1999], ["Ga", "4j", 0.2927, 0.2927, 0], ["Ga", "8r", 0.2517, 0.2517, 0.3817]], "relaxed_in": "r²SCAN", "starting_structure": "a guess, made by putting other elements into a known structure and scaling its cell"}, "values": {"mean_charges_e": {"La": 1.33, "Pt": -1.33, "Ga": -0.08}, "charges_of_unlike_sites_e": {"Pt1": -1.18, "Pt2": -1.4, "Ga1": -0.24, "Ga2": -0.43, "Ga3": -0.26, "Ga4": 0.13}, "mean_basin_volumes_Å3": {"La": 21.2, "Pt": 24.0, "Ga": 18.5}}, "ground_state": {"method": "r²SCAN", "program": "our DFT code", "energy_above_hull_meV_per_atom": 67, "magnetic_order": "none"}, "run_times": {"this_property": ["Our DFT code, r²SCAN single point with Bader charges (23 atoms, 192 k-points): 30 s on 16 vCPUs (Intel Xeon)."]}}